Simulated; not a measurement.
{"series": "Thermal ALD on tetragonal MoSi₂(110) from Mo(C6H6)2", "what_changes": "the co-reactant", "about": "These values are gathered from the members' own records, and the series may have further members that aren't given here. A pair of members is compared in the methods that have both. The methods disagree on it if two put it in opposite orders, each by more than any stated margin, and it's otherwise too close to tell if one is within that margin. Signs are counted likewise. A percentage is null where the mean size is within the margin. Agreement between methods doesn't show that they're right.", "quantities": [{"quantity": "the lowest temperature at which the film grows, limited or not, in K", "methods_and_checks": ["Our own mean-field simulations of thermal ALD on one face of the film, every 25 °C from 50 to 650 °C, with rate constants from plane-wave DFT: rev-vdW-DF2's structures and vibrations, and each functional's single points. Doses are 10 Pa of the precursor for 2 s and 100 Pa of each co-reactant for 10 s. optB88-vdW is close kin to rev-vdW-DF2, and RPBE has no dispersion, which can give a molecule a false barrier to landing. The model has only the film's own surface and buries free carbon only where a quantity says so, so it can miss the decomposition that ends a real window. It assumes that by-products never return, so that an uphill cycle can run, that a dose of Si or B limits itself, and that just one layer of a compound film can react in a cycle, and mixes freely. It also assumes that H and a co-reactant's own species don't crowd the precursor's, though in DFT's layers they do. Many windows rest on that, so a note gives rev-vdW-DF2's value with shared crowding where it differs. Each cycle has its own list of steps, whose choice can change a carbon-bearing precursor's growth hundreds of times, and decide whether there is any. A full layer can jam, since a step's products need their whole size in it, which can give a false lack of growth. Growth can be very sensitive to those sizes: making one residue 7% smaller cut one cycle's a hundredfold, and giving fragments that differ only in H their own sizes, in place of one, moved some onsets by over 200 K, in several functionals alike. Growth counts as the film's where it's near its composition, the precursor doesn't go on depositing with its residues, and no one foreign solid stays favoured, with over one atom a nm² of its foreign elements on the face, through all the doses (in unlimited growth, the precursor's) of the last cycle, or of most of the last ones where they swing. One usually is after some dose, so a real film may be impure. Growth doesn't count as self-limited where a longer dose of the precursor, or of a co-reactant with Al or Zn, was found to raise the deposit steeply, to several layers. All four functionals put every checked deposition from a halide, a carbonyl or RuO4 too far uphill, by about half of its enthalpy's mean size, so a lack of growth, or etching, may be false even where they agree. This model missed our pass mark against published processes (70% of each outcome right, and temperatures within 50 K, better than guessing their median and 75% in order). So did an earlier version, whose cases guided its changes. It ran at its own doses, on flat faces, and is fitted to no case, but wasn't built blind to any. Growth counted, self-limited or not, at any temperature that the paper tried, unless one foreign solid stayed favoured. The figures are rev-vdW-DF2's. Its new cases are too few for a pass. Of 6 processes that grew the metal, it grew it in 3, but all of those are just old cases with one more dose. In 6 that grew an oxide or a nitride, it grew no metal, but nothing else either. For 7 precursors, its temperatures of decomposition were a mean 219 K from the published ones (42% of the absolute temperature; +162 K with its sign), or 120 K (23%; +40 K) if their carbon can become graphite, against 85 K for guessing their median. Many of the published ones are only upper bounds, and one is disputed. On the old cases, which are no test of the changes, it grew the metal in 19 of the 24 that did (RPBE in 4, and rev-vdW-DF2 in 2 if every adsorbate crowds every other), and wrongly in 3 of the 11 that didn't. It was off by 78 K (16%; +58 K) in 18 lowest reported temperatures of growth, against 47 K for guessing, and by 267 K (50%; +255 K) in 8 of decomposition, or 126 K (24%; +37 K) with graphite, against 86 K. Temperatures outside 50 to 650 °C count as those ends, and without graphite 9 of the 15 precursors didn't decompose below 650 °C. Most of the processes that grew the metal burn the ligands of Ru, Rh or Ir, and none confirms the model's growth from a chloride, or of a silicide or an aluminide. The model also missed our pass mark on published processes for Co, Cu, Ni, Pt, W and four nitrides, with no silicide or aluminide among them. They were listed beforehand, but the model was then changed after runs on closely related cycles, and a few weren't calculated. In rev-vdW-DF2 it grew the metal in 13 of 15 that did (7 if every adsorbate crowds every other, and 4 in RPBE), though two of those were only a Cu precursor's own decomposition. The count stayed at 13 until more of nitrogen's steps were added, which made it 14, but that came after these results had been seen, so the gain is no test. It grew the metal in just 2 of 12 more that had been set aside as poorer tests. It grew a conducting nitride in 2 of 10 that did, and only from 450 °C. Of 28 that gave an oxide, another nitride or nothing, it wrongly grew the conductor in 11 (4 with that crowding), and nothing in 14. With O₂ or O₃ as the only co-reactant, all 12 processes of Co, Cu, Ni and W really gave oxides, but it gave the metal in 7. It was off by a mean 122 K (23% of the absolute temperature; +89 K with its sign) in 11 lowest reported temperatures of growth, most of all on the nitrides, against 79 K for guessing their median. In 11 temperatures of decomposition, many only bounds and none on Cu or Ni, it was off by 264 K (51%; +264 K), or 135 K (26%; +84 K) with graphite, against 66 K. Those figures count as 650 °C the 2 that didn't grow below that, and the 7 that didn't decompose (1 with graphite)."], "members": [{"member": "Si2Cl6 and then H2", "note": "None up to 923 K in optB88-vdW and RPBE. With shared crowding, 473 K. The cycles already deposit from 523 K in optB88-vdW (solid SiC), and only the favouring of that solid keeps this from counting. How much of it would form wasn't calculated. At 250 °C rev-vdW-DF2 favours solid C after Mo(C6H6)2, by 1.05 eV an atom; and C after Si2Cl6, by 0.70 eV an atom. The model keeps such atoms on top, for another dose to remove, so a real film may be less pure, or that solid. The precursor's carbon has no sink in the model's main runs, so any that stays shuts the face, and limits the growth by assumption. A lack of deposition by the precursor alone, or a window's upper end, is therefore no sign that it's stable. In the other limit, if its carbon can also become graphite with no barrier, which may be too easy, the precursor alone first goes on depositing at 475 °C in rev-vdW-DF2. Only bare C atoms and chains become graphite, so any other fragments can jam the face, and delay that by over 100 K. Up to 400 °C the film is etched as MoCl4 in only some functionals (400 °C in RPBE), so that may be their error.", "rev-vdW-DF2": 448.0, "r²SCAN+rVV10": 498.0}, {"member": "Si2H6", "note": "None up to 923 K in rev-vdW-DF2, r²SCAN+rVV10, optB88-vdW and RPBE. The precursor's carbon has no sink in the model's main runs, so any that stays shuts the face, and limits the growth by assumption. A lack of deposition by the precursor alone, or a window's upper end, is therefore no sign that it's stable. In the other limit, if its carbon can also become graphite with no barrier, which may be too easy, the precursor alone first goes on depositing at 475 °C in rev-vdW-DF2. Only bare C atoms and chains become graphite, so any other fragments can jam the face, and delay that by over 100 K."}, {"member": "Si3H8", "note": "None up to 923 K in rev-vdW-DF2, r²SCAN+rVV10, optB88-vdW and RPBE. The precursor's carbon has no sink in the model's main runs, so any that stays shuts the face, and limits the growth by assumption. A lack of deposition by the precursor alone, or a window's upper end, is therefore no sign that it's stable. In the other limit, if its carbon can also become graphite with no barrier, which may be too easy, the precursor alone first goes on depositing at 475 °C in rev-vdW-DF2. Only bare C atoms and chains become graphite, so any other fragments can jam the face, and delay that by over 100 K."}, {"member": "SiCl4 and then H2", "note": "None up to 923 K in rev-vdW-DF2 and RPBE. The cycles already deposit from 523 K in optB88-vdW (solid SiC), and only the favouring of that solid keeps this from counting. How much of it would form wasn't calculated. The precursor's carbon has no sink in the model's main runs, so any that stays shuts the face, and limits the growth by assumption. A lack of deposition by the precursor alone, or a window's upper end, is therefore no sign that it's stable. In the other limit, if its carbon can also become graphite with no barrier, which may be too easy, the precursor alone first goes on depositing at 475 °C in rev-vdW-DF2. Only bare C atoms and chains become graphite, so any other fragments can jam the face, and delay that by over 100 K. Up to 400 °C the film is etched as MoCl4 in only some functionals (400 °C in RPBE), so that may be their error.", "r²SCAN+rVV10": 498.0, "optB88-vdW": 548.0}, {"member": "SiH2I2", "note": "None up to 923 K in rev-vdW-DF2, r²SCAN+rVV10, optB88-vdW and RPBE. The precursor's carbon has no sink in the model's main runs, so any that stays shuts the face, and limits the growth by assumption. A lack of deposition by the precursor alone, or a window's upper end, is therefore no sign that it's stable. In the other limit, if its carbon can also become graphite with no barrier, which may be too easy, the precursor alone first goes on depositing at 475 °C in rev-vdW-DF2. Only bare C atoms and chains become graphite, so any other fragments can jam the face, and delay that by over 100 K."}, {"member": "SiH3CH3", "note": "None up to 923 K in rev-vdW-DF2, r²SCAN+rVV10, optB88-vdW and RPBE. The precursor's carbon has no sink in the model's main runs, so any that stays shuts the face, and limits the growth by assumption. A lack of deposition by the precursor alone, or a window's upper end, is therefore no sign that it's stable. In the other limit, if its carbon can also become graphite with no barrier, which may be too easy, the precursor alone first goes on depositing at 475 °C in rev-vdW-DF2. Only bare C atoms and chains become graphite, so any other fragments can jam the face, and delay that by over 100 K."}, {"member": "SiH3Cl", "note": "None up to 923 K in rev-vdW-DF2, r²SCAN+rVV10, optB88-vdW and RPBE. The precursor's carbon has no sink in the model's main runs, so any that stays shuts the face, and limits the growth by assumption. A lack of deposition by the precursor alone, or a window's upper end, is therefore no sign that it's stable. In the other limit, if its carbon can also become graphite with no barrier, which may be too easy, the precursor alone first goes on depositing at 475 °C in rev-vdW-DF2. Only bare C atoms and chains become graphite, so any other fragments can jam the face, and delay that by over 100 K. "}, {"member": "SiH3N(CH3)2", "note": "None up to 923 K in rev-vdW-DF2, r²SCAN+rVV10, optB88-vdW and RPBE. The precursor's carbon has no sink in the model's main runs, so any that stays shuts the face, and limits the growth by assumption. A lack of deposition by the precursor alone, or a window's upper end, is therefore no sign that it's stable. In the other limit, if its carbon can also become graphite with no barrier, which may be too easy, the precursor alone first goes on depositing at 475 °C in rev-vdW-DF2. Only bare C atoms and chains become graphite, so any other fragments can jam the face, and delay that by over 100 K."}, {"member": "SiH4", "note": "None up to 923 K in rev-vdW-DF2, r²SCAN+rVV10, optB88-vdW and RPBE. The precursor's carbon has no sink in the model's main runs, so any that stays shuts the face, and limits the growth by assumption. A lack of deposition by the precursor alone, or a window's upper end, is therefore no sign that it's stable. In the other limit, if its carbon can also become graphite with no barrier, which may be too easy, the precursor alone first goes on depositing at 475 °C in rev-vdW-DF2. Only bare C atoms and chains become graphite, so any other fragments can jam the face, and delay that by over 100 K."}, {"member": "SiH4 and then H2", "note": "None up to 923 K in optB88-vdW and RPBE. The cycles already deposit from 448 K in rev-vdW-DF2 (solid SiC), 498 K in r²SCAN+rVV10 (solid SiC) and 523 K in optB88-vdW (solid SiC), and only the favouring of that solid keeps this from counting. How much of it would form wasn't calculated. At 300 °C rev-vdW-DF2 favours solid C after Mo(C6H6)2, by 1.34 eV an atom; and C after SiH4, by 1.16 eV an atom. The model keeps such atoms on top, for another dose to remove, so a real film may be less pure, or that solid. The precursor's carbon has no sink in the model's main runs, so any that stays shuts the face, and limits the growth by assumption. A lack of deposition by the precursor alone, or a window's upper end, is therefore no sign that it's stable. In the other limit, if its carbon can also become graphite with no barrier, which may be too easy, the precursor alone first goes on depositing at 475 °C in rev-vdW-DF2. Only bare C atoms and chains become graphite, so any other fragments can jam the face, and delay that by over 100 K. ", "rev-vdW-DF2": 548.0, "r²SCAN+rVV10": 523.0}, {"member": "SiHCl3 and then H2", "note": "None up to 923 K in optB88-vdW and RPBE. With shared crowding, 523 K. The cycles already deposit from 523 K in optB88-vdW (solid SiC), and only the favouring of that solid keeps this from counting. How much of it would form wasn't calculated. At 225 °C rev-vdW-DF2 favours solid C after Mo(C6H6)2, by 1.07 eV an atom; and SiC after SiHCl3, by 0.52 eV an atom. The model keeps such atoms on top, for another dose to remove, so a real film may be less pure, or that solid. The precursor's carbon has no sink in the model's main runs, so any that stays shuts the face, and limits the growth by assumption. A lack of deposition by the precursor alone, or a window's upper end, is therefore no sign that it's stable. In the other limit, if its carbon can also become graphite with no barrier, which may be too easy, the precursor alone first goes on depositing at 475 °C in rev-vdW-DF2. Only bare C atoms and chains become graphite, so any other fragments can jam the face, and delay that by over 100 K. ", "rev-vdW-DF2": 448.0, "r²SCAN+rVV10": 498.0}], "agreement": {"margin": 25.0, "all methods": {"on_each_member's_sign": {"agree": 4, "disagree": 0}, "on_each_pair's_order": {"agree": 0, "disagree": 0, "too_close_to_tell": 3}}, "rev-vdW-DF2 against r²SCAN+rVV10": {"on_each_member's_sign": {"agree": 3, "disagree": 0}, "on_each_pair's_order": {"agree": 0, "disagree": 0, "too_close_to_tell": 3}, "mean_difference": -25.0, "mean_absolute_difference_as_percent_of_the_mean_size": 8.2, "mean_absolute_difference_in_changes_between_members_as_percent_of_their_mean_size": null}}}, {"quantity": "the width of the film's window of self-limited growth up to 400 °C, in K (25 for each temperature in it)", "methods_and_checks": ["Our own mean-field simulations of thermal ALD on one face of the film, every 25 °C from 50 to 650 °C, with rate constants from plane-wave DFT: rev-vdW-DF2's structures and vibrations, and each functional's single points. Doses are 10 Pa of the precursor for 2 s and 100 Pa of each co-reactant for 10 s. optB88-vdW is close kin to rev-vdW-DF2, and RPBE has no dispersion, which can give a molecule a false barrier to landing. The model has only the film's own surface and buries free carbon only where a quantity says so, so it can miss the decomposition that ends a real window. It assumes that by-products never return, so that an uphill cycle can run, that a dose of Si or B limits itself, and that just one layer of a compound film can react in a cycle, and mixes freely. It also assumes that H and a co-reactant's own species don't crowd the precursor's, though in DFT's layers they do. Many windows rest on that, so a note gives rev-vdW-DF2's value with shared crowding where it differs. Each cycle has its own list of steps, whose choice can change a carbon-bearing precursor's growth hundreds of times, and decide whether there is any. A full layer can jam, since a step's products need their whole size in it, which can give a false lack of growth. Growth can be very sensitive to those sizes: making one residue 7% smaller cut one cycle's a hundredfold, and giving fragments that differ only in H their own sizes, in place of one, moved some onsets by over 200 K, in several functionals alike. Growth counts as the film's where it's near its composition, the precursor doesn't go on depositing with its residues, and no one foreign solid stays favoured, with over one atom a nm² of its foreign elements on the face, through all the doses (in unlimited growth, the precursor's) of the last cycle, or of most of the last ones where they swing. One usually is after some dose, so a real film may be impure. Growth doesn't count as self-limited where a longer dose of the precursor, or of a co-reactant with Al or Zn, was found to raise the deposit steeply, to several layers. All four functionals put every checked deposition from a halide, a carbonyl or RuO4 too far uphill, by about half of its enthalpy's mean size, so a lack of growth, or etching, may be false even where they agree. This model missed our pass mark against published processes (70% of each outcome right, and temperatures within 50 K, better than guessing their median and 75% in order). So did an earlier version, whose cases guided its changes. It ran at its own doses, on flat faces, and is fitted to no case, but wasn't built blind to any. Growth counted, self-limited or not, at any temperature that the paper tried, unless one foreign solid stayed favoured. The figures are rev-vdW-DF2's. Its new cases are too few for a pass. Of 6 processes that grew the metal, it grew it in 3, but all of those are just old cases with one more dose. In 6 that grew an oxide or a nitride, it grew no metal, but nothing else either. For 7 precursors, its temperatures of decomposition were a mean 219 K from the published ones (42% of the absolute temperature; +162 K with its sign), or 120 K (23%; +40 K) if their carbon can become graphite, against 85 K for guessing their median. Many of the published ones are only upper bounds, and one is disputed. On the old cases, which are no test of the changes, it grew the metal in 19 of the 24 that did (RPBE in 4, and rev-vdW-DF2 in 2 if every adsorbate crowds every other), and wrongly in 3 of the 11 that didn't. It was off by 78 K (16%; +58 K) in 18 lowest reported temperatures of growth, against 47 K for guessing, and by 267 K (50%; +255 K) in 8 of decomposition, or 126 K (24%; +37 K) with graphite, against 86 K. Temperatures outside 50 to 650 °C count as those ends, and without graphite 9 of the 15 precursors didn't decompose below 650 °C. Most of the processes that grew the metal burn the ligands of Ru, Rh or Ir, and none confirms the model's growth from a chloride, or of a silicide or an aluminide. The model also missed our pass mark on published processes for Co, Cu, Ni, Pt, W and four nitrides, with no silicide or aluminide among them. They were listed beforehand, but the model was then changed after runs on closely related cycles, and a few weren't calculated. In rev-vdW-DF2 it grew the metal in 13 of 15 that did (7 if every adsorbate crowds every other, and 4 in RPBE), though two of those were only a Cu precursor's own decomposition. The count stayed at 13 until more of nitrogen's steps were added, which made it 14, but that came after these results had been seen, so the gain is no test. It grew the metal in just 2 of 12 more that had been set aside as poorer tests. It grew a conducting nitride in 2 of 10 that did, and only from 450 °C. Of 28 that gave an oxide, another nitride or nothing, it wrongly grew the conductor in 11 (4 with that crowding), and nothing in 14. With O₂ or O₃ as the only co-reactant, all 12 processes of Co, Cu, Ni and W really gave oxides, but it gave the metal in 7. It was off by a mean 122 K (23% of the absolute temperature; +89 K with its sign) in 11 lowest reported temperatures of growth, most of all on the nitrides, against 79 K for guessing their median. In 11 temperatures of decomposition, many only bounds and none on Cu or Ni, it was off by 264 K (51%; +264 K), or 135 K (26%; +84 K) with graphite, against 66 K. Those figures count as 650 °C the 2 that didn't grow below that, and the 7 that didn't decompose (1 with graphite)."], "members": [{"member": "Si2Cl6 and then H2", "note": "At 250 °C rev-vdW-DF2 favours solid C after Mo(C6H6)2, by 1.05 eV an atom; and C after Si2Cl6, by 0.70 eV an atom. The model keeps such atoms on top, for another dose to remove, so a real film may be less pure, or that solid. The precursor's carbon has no sink in the model's main runs, so any that stays shuts the face, and limits the growth by assumption. A lack of deposition by the precursor alone, or a window's upper end, is therefore no sign that it's stable. In the other limit, if its carbon can also become graphite with no barrier, which may be too easy, the precursor alone first goes on depositing at 475 °C in rev-vdW-DF2. Only bare C atoms and chains become graphite, so any other fragments can jam the face, and delay that by over 100 K. Up to 400 °C the film is etched as MoCl4 in only some functionals (400 °C in RPBE), so that may be their error.", "rev-vdW-DF2": 150.0, "r²SCAN+rVV10": 125.0, "optB88-vdW": 0.0, "RPBE": 0.0}, {"member": "Si2H6", "note": "The precursor's carbon has no sink in the model's main runs, so any that stays shuts the face, and limits the growth by assumption. A lack of deposition by the precursor alone, or a window's upper end, is therefore no sign that it's stable. In the other limit, if its carbon can also become graphite with no barrier, which may be too easy, the precursor alone first goes on depositing at 475 °C in rev-vdW-DF2. Only bare C atoms and chains become graphite, so any other fragments can jam the face, and delay that by over 100 K.", "rev-vdW-DF2": 0.0, "r²SCAN+rVV10": 0.0, "optB88-vdW": 0.0, "RPBE": 0.0}, {"member": "Si3H8", "note": "The precursor's carbon has no sink in the model's main runs, so any that stays shuts the face, and limits the growth by assumption. A lack of deposition by the precursor alone, or a window's upper end, is therefore no sign that it's stable. In the other limit, if its carbon can also become graphite with no barrier, which may be too easy, the precursor alone first goes on depositing at 475 °C in rev-vdW-DF2. Only bare C atoms and chains become graphite, so any other fragments can jam the face, and delay that by over 100 K.", "rev-vdW-DF2": 0.0, "r²SCAN+rVV10": 0.0, "optB88-vdW": 0.0, "RPBE": 0.0}, {"member": "SiCl4 and then H2", "note": "The precursor's carbon has no sink in the model's main runs, so any that stays shuts the face, and limits the growth by assumption. A lack of deposition by the precursor alone, or a window's upper end, is therefore no sign that it's stable. In the other limit, if its carbon can also become graphite with no barrier, which may be too easy, the precursor alone first goes on depositing at 475 °C in rev-vdW-DF2. Only bare C atoms and chains become graphite, so any other fragments can jam the face, and delay that by over 100 K. Up to 400 °C the film is etched as MoCl4 in only some functionals (400 °C in RPBE), so that may be their error.", "rev-vdW-DF2": 0.0, "r²SCAN+rVV10": 25.0, "optB88-vdW": 25.0, "RPBE": 0.0}, {"member": "SiH2I2", "note": "The precursor's carbon has no sink in the model's main runs, so any that stays shuts the face, and limits the growth by assumption. A lack of deposition by the precursor alone, or a window's upper end, is therefore no sign that it's stable. In the other limit, if its carbon can also become graphite with no barrier, which may be too easy, the precursor alone first goes on depositing at 475 °C in rev-vdW-DF2. Only bare C atoms and chains become graphite, so any other fragments can jam the face, and delay that by over 100 K.", "rev-vdW-DF2": 0.0, "r²SCAN+rVV10": 0.0, "optB88-vdW": 0.0, "RPBE": 0.0}, {"member": "SiH3CH3", "note": "The precursor's carbon has no sink in the model's main runs, so any that stays shuts the face, and limits the growth by assumption. A lack of deposition by the precursor alone, or a window's upper end, is therefore no sign that it's stable. In the other limit, if its carbon can also become graphite with no barrier, which may be too easy, the precursor alone first goes on depositing at 475 °C in rev-vdW-DF2. Only bare C atoms and chains become graphite, so any other fragments can jam the face, and delay that by over 100 K.", "rev-vdW-DF2": 0.0, "r²SCAN+rVV10": 0.0, "optB88-vdW": 0.0, "RPBE": 0.0}, {"member": "SiH3Cl", "note": "The precursor's carbon has no sink in the model's main runs, so any that stays shuts the face, and limits the growth by assumption. A lack of deposition by the precursor alone, or a window's upper end, is therefore no sign that it's stable. In the other limit, if its carbon can also become graphite with no barrier, which may be too easy, the precursor alone first goes on depositing at 475 °C in rev-vdW-DF2. Only bare C atoms and chains become graphite, so any other fragments can jam the face, and delay that by over 100 K. ", "rev-vdW-DF2": 0.0, "r²SCAN+rVV10": 0.0, "optB88-vdW": 0.0, "RPBE": 0.0}, {"member": "SiH3N(CH3)2", "note": "The precursor's carbon has no sink in the model's main runs, so any that stays shuts the face, and limits the growth by assumption. A lack of deposition by the precursor alone, or a window's upper end, is therefore no sign that it's stable. In the other limit, if its carbon can also become graphite with no barrier, which may be too easy, the precursor alone first goes on depositing at 475 °C in rev-vdW-DF2. Only bare C atoms and chains become graphite, so any other fragments can jam the face, and delay that by over 100 K.", "rev-vdW-DF2": 0.0, "r²SCAN+rVV10": 0.0, "optB88-vdW": 0.0, "RPBE": 0.0}, {"member": "SiH4", "note": "The precursor's carbon has no sink in the model's main runs, so any that stays shuts the face, and limits the growth by assumption. A lack of deposition by the precursor alone, or a window's upper end, is therefore no sign that it's stable. In the other limit, if its carbon can also become graphite with no barrier, which may be too easy, the precursor alone first goes on depositing at 475 °C in rev-vdW-DF2. Only bare C atoms and chains become graphite, so any other fragments can jam the face, and delay that by over 100 K.", "rev-vdW-DF2": 0.0, "r²SCAN+rVV10": 0.0, "optB88-vdW": 0.0, "RPBE": 0.0}, {"member": "SiH4 and then H2", "note": "At 300 °C rev-vdW-DF2 favours solid C after Mo(C6H6)2, by 1.34 eV an atom; and C after SiH4, by 1.16 eV an atom. The model keeps such atoms on top, for another dose to remove, so a real film may be less pure, or that solid. The precursor's carbon has no sink in the model's main runs, so any that stays shuts the face, and limits the growth by assumption. A lack of deposition by the precursor alone, or a window's upper end, is therefore no sign that it's stable. In the other limit, if its carbon can also become graphite with no barrier, which may be too easy, the precursor alone first goes on depositing at 475 °C in rev-vdW-DF2. Only bare C atoms and chains become graphite, so any other fragments can jam the face, and delay that by over 100 K. ", "rev-vdW-DF2": 50.0, "r²SCAN+rVV10": 50.0, "optB88-vdW": 0.0, "RPBE": 0.0}, {"member": "SiHCl3 and then H2", "note": "With shared crowding, 75 K. At 225 °C rev-vdW-DF2 favours solid C after Mo(C6H6)2, by 1.07 eV an atom; and SiC after SiHCl3, by 0.52 eV an atom. The model keeps such atoms on top, for another dose to remove, so a real film may be less pure, or that solid. The precursor's carbon has no sink in the model's main runs, so any that stays shuts the face, and limits the growth by assumption. A lack of deposition by the precursor alone, or a window's upper end, is therefore no sign that it's stable. In the other limit, if its carbon can also become graphite with no barrier, which may be too easy, the precursor alone first goes on depositing at 475 °C in rev-vdW-DF2. Only bare C atoms and chains become graphite, so any other fragments can jam the face, and delay that by over 100 K. ", "rev-vdW-DF2": 125.0, "r²SCAN+rVV10": 125.0, "optB88-vdW": 0.0, "RPBE": 0.0}], "agreement": {"margin": 25.0, "all methods but RPBE": {"on_each_member's_sign": {"agree": 0, "disagree": 0, "too_close_to_tell": 11}, "on_each_pair's_order": {"agree": 0, "disagree": 0, "too_close_to_tell": 55}}, "all methods": {"on_each_member's_sign": {"agree": 0, "disagree": 0, "too_close_to_tell": 11}, "on_each_pair's_order": {"agree": 0, "disagree": 0, "too_close_to_tell": 55}}, "r²SCAN+rVV10 against rev-vdW-DF2": {"on_each_member's_sign": {"agree": 3, "disagree": 0, "too_close_to_tell": 8}, "on_each_pair's_order": {"agree": 25, "disagree": 0, "too_close_to_tell": 30}, "mean_difference": 0.0, "mean_absolute_difference_as_percent_of_the_mean_size": 15.4, "mean_absolute_difference_in_changes_between_members_as_percent_of_their_mean_size": 17.9}, "optB88-vdW against rev-vdW-DF2": {"on_each_member's_sign": {"agree": 0, "disagree": 0, "too_close_to_tell": 11}, "on_each_pair's_order": {"agree": 0, "disagree": 0, "too_close_to_tell": 55}, "mean_difference": -27.3, "mean_absolute_difference_as_percent_of_the_mean_size": 107.7, "mean_absolute_difference_in_changes_between_members_as_percent_of_their_mean_size": 108.9}, "RPBE against rev-vdW-DF2": {"on_each_member's_sign": {"agree": 0, "disagree": 0, "too_close_to_tell": 11}, "on_each_pair's_order": {"agree": 0, "disagree": 0, "too_close_to_tell": 55}, "mean_difference": -29.5, "mean_absolute_difference_as_percent_of_the_mean_size": 100.0, "mean_absolute_difference_in_changes_between_members_as_percent_of_their_mean_size": 100.0}}}]}